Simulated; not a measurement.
{"material": "amorphous Si₆₃Ta₃₇ oxynitride with 12% N", "family": "silicate, aluminate and oxynitride glasses", "design": {"Al": 0, "Mg": 0, "Sr": 0, "La": 0, "Y": 0, "Sc": 0, "Ta": 37, "Ti": 0, "nitrogen": 12}, "nominal_atomic_percent": {"Si": 20.58, "Ta": 12.09, "O": 59.25, "N": 8.08}, "method": "One small cell of this glass, which a learned potential quenched from the melt. r²SCAN in the DFT code relaxed the atoms without spin, in a cell whose volume the potential had set, and HSE06 was run on the result. A gap lies between a cell's highest filled and lowest empty levels at Γ, so tail and defect states count. The formation energy is from the elements' crystals and O₂ and N₂ molecules, with no correction. The quench is many orders of magnitude faster than any real melt's, and the glass has no hydrogen or pores, so a deposited film may be denser or lighter. This composition may crystallise, unmix or lose nitrogen when it is really melted.", "check_against_measurements": "None of these values has been checked against measurements.", "atoms_in_the_cell": {"N": 6, "O": 48, "Si": 16, "Ta": 10}, "shows_crystalline_order": false, "formation_energy_ev_per_atom": -2.655, "r2scan_gap_ev": 2.157, "hse06_gap_ev": 3.016, "relaxation": {"converged": true, "steps": 15, "energy_change_ev": -0.437, "largest_force_left_ev_per_angstrom": 0.05}, "structure_from_the_learned_potential": {"cubic_cell_side_angstrom": 10.698, "positions_angstrom": {"N": [[2.531, 1.932, 3.633], [5.628, 5.646, 9.707], [4.355, 1.724, 6.14], [0.252, 5.49, 6.093], [5.147, 1.509, 2.472], [5.701, 5.818, 7.117]], "O": [[9.348, 9.156, 3.873], [6.024, 3.438, 8.125], [2.273, 3.739, 5.941], [3.184, 6.437, 5.323], [0.74, 10.416, 4.744], [8.244, 5.193, 8.131], [2.025, 6.35, 7.978], [2.447, 7.41, 0.93], [6.528, 0.654, 7.815], [10.206, 8.895, 8.263], [6.526, 9.025, 3.439], [9.609, 5.112, 1.029], [10.613, 2.721, 6.07], [7.5, 8.313, 8.417], [9.414, 1.356, 4.053], [0.979, 3.949, 8.212], [10.395, 3.042, 2.322], [6.862, 5.612, 1.332], [8.344, 6.806, 10.223], [6.559, 6.43, 4.067], [7.997, 9.406, 0.517], [8.684, 0.131, 9.436], [8.804, 6.984, 5.268], [7.701, 2.629, 2.388], [0.694, 0.396, 7.341], [8.63, 2.328, 8.095], [8.621, 7.243, 2.116], [6.976, 2.295, 5.886], [4.08, 5.426, 1.307], [1.696, 9.73, 9.49], [4.002, 9.824, 3.834], [9.307, 0.879, 1.343], [8.463, 4.429, 5.596], [1.764, 8.718, 6.97], [6.093, 10.535, 5.411], [2.808, 10.517, 1.119], [0.827, 7.789, 4.569], [10.548, 8.4, 0.125], [8.858, 0.156, 6.682], [3.562, 4.286, 8.448], [9.95, 5.269, 3.605], [4.741, 4.392, 4.556], [5.71, 3.444, 0.7], [5.125, 8.112, 5.484], [1.994, 5.149, 10.35], [1.416, 5.18, 2.105], [0.844, 9.299, 2.365], [6.853, 1.179, 0.383]], "Si": [[0.815, 3.956, 6.589], [2.115, 4.964, 8.772], [9.193, 1.975, 2.578], [2.506, 5.77, 1.039], [8.128, 0.768, 8.002], [8.353, 6.107, 1.017], [6.337, 2.215, 1.559], [9.552, 5.547, 5.147], [5.079, 4.715, 8.341], [5.519, 5.033, 0.62], [5.892, 1.128, 6.337], [8.172, 0.297, 0.359], [0.957, 9.649, 8.032], [0.275, 9.136, 3.857], [10.575, 4.639, 2.271], [5.389, 9.394, 4.557]], "Ta": [[1.606, 9.058, 0.64], [7.963, 7.827, 3.74], [3.563, 0.631, 2.714], [7.007, 6.516, 8.561], [10.33, 0.887, 5.724], [1.628, 6.998, 6.141], [5.127, 6.17, 5.261], [9.015, 8.64, 9.733], [7.662, 3.603, 7.112], [3.585, 2.878, 4.932]]}}, "structure_relaxed_by_dft": {"cubic_cell_side_angstrom": 10.698, "positions_angstrom": {"N": [[2.818, 1.953, 3.604], [5.627, 5.576, 9.743], [4.363, 1.749, 6.292], [0.259, 5.48, 6.09], [5.326, 1.182, 2.276], [5.615, 5.783, 7.178]], "O": [[9.328, 9.186, 3.944], [6.101, 3.415, 8.156], [2.297, 3.809, 5.952], [3.185, 6.435, 5.145], [0.787, 10.396, 4.695], [8.232, 5.269, 8.106], [2.215, 6.195, 7.828], [2.42, 7.435, 0.838], [6.609, 0.671, 7.891], [10.161, 8.87, 8.239], [6.522, 9.041, 3.581], [9.499, 5.189, 1.051], [10.67, 2.688, 6.046], [7.5, 8.275, 8.346], [9.455, 1.367, 4.011], [0.976, 3.905, 8.204], [10.383, 3.112, 2.307], [6.764, 5.662, 1.413], [8.181, 6.875, 10.263], [6.565, 6.448, 4.155], [7.919, 9.526, 0.421], [8.821, 0.154, 9.372], [8.797, 7.013, 5.33], [7.711, 2.637, 2.366], [0.693, 0.328, 7.281], [8.715, 2.361, 8.062], [8.528, 7.342, 2.137], [6.971, 2.282, 5.927], [4.001, 5.446, 1.296], [1.648, 9.63, 9.456], [3.993, 9.837, 3.932], [9.353, 0.899, 1.324], [8.492, 4.434, 5.594], [1.738, 8.632, 6.967], [6.086, 10.519, 5.549], [2.728, 10.457, 1.139], [0.786, 7.757, 4.584], [10.435, 8.444, 0.102], [8.864, 0.186, 6.612], [3.584, 4.111, 8.567], [9.899, 5.362, 3.596], [4.845, 4.365, 4.673], [5.61, 3.456, 0.828], [5.108, 8.099, 5.576], [1.941, 5.185, 10.29], [1.342, 5.254, 2.052], [0.763, 9.178, 2.357], [7.025, 1.418, 0.176]], "Si": [[0.83, 3.946, 6.581], [2.158, 4.873, 8.74], [9.207, 2.009, 2.553], [2.444, 5.801, 0.984], [8.21, 0.799, 7.963], [8.239, 6.187, 1.059], [6.376, 2.188, 1.494], [9.548, 5.587, 5.165], [5.075, 4.628, 8.406], [5.462, 5.04, 0.668], [5.878, 1.131, 6.451], [8.234, 0.399, 0.271], [0.927, 9.595, 7.994], [0.249, 9.101, 3.87], [10.508, 4.716, 2.255], [5.354, 9.411, 4.677]], "Ta": [[1.553, 9.074, 0.619], [7.941, 7.859, 3.814], [3.66, 0.553, 2.679], [6.954, 6.504, 8.527], [10.369, 0.866, 5.671], [1.681, 6.949, 6.094], [5.121, 6.162, 5.307], [8.949, 8.672, 9.702], [7.686, 3.582, 7.08], [3.651, 2.889, 5.031]]}}, "run_times": ["a learned potential's quench at 7 K/ps in LAMMPS, 4 melts to a run, 4 runs (398 to 401 atoms): 3,305 to 4,021 s each on 4 vCPUs (AMD EPYC).", "a learned potential's quench of 6 small cells in LAMMPS (80 atoms): 174 s on 4 vCPUs (AMD EPYC).", "r²SCAN relaxation, 6 runs (79 to 80 atoms): 81 to 176 s each on 16 vCPUs (Intel Xeon).", "r²SCAN single point, 6 runs (79 to 80 atoms): 7 to 25 s each on 16 vCPUs (Intel Xeon).", "HSE06 single point, 6 runs (79 to 80 atoms): 20 to 44 s each on 16 vCPUs (Intel Xeon)."]}